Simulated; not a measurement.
{"formula": "AcIrF7", "space_group": "P2_1", "property": "magnetic ordering temperature, exchange couplings and magnons", "method": {"name": "r²SCAN fit to collinear orders' energies, with a classical Monte Carlo", "program": "The DFT code and UppASD 6.0.2", "known_error": "On insulators in our tests, it came within a quarter of the measured ordering temperature for 8 of 17, and was mostly too high."}, "notes": ["These values belong to the calculated collinear order, which may well not be the real one, and another order would have others.", "The couplings are from the energies of collinear orders, with the relaxed crystal held. 16 runs were made, in cells of up to 36 atoms. The k-meshes have 30 to 60 points.", "The Curie–Weiss temperature is much rougher than an ordering temperature, and can have the wrong sign where couplings compete.", "A coupling's neighbours are the number of such pairs that an atom of its first site has, on average.", "With the same couplings, quantum spins S would have mean-field and Curie–Weiss temperatures (S + 1)/S times as large as these classical ones.", "The values leave out spin–orbit coupling.", "The remaining notes are on the crystal's structure and ground state.", "With spin–orbit coupling a gap in r²SCAN is usually too narrow, so it needn't be nearer the real one than the gap without.", "The magnetic orders were compared without spin–orbit coupling, which is strong on Ir, and can change which is lowest.", "r²SCAN can choose the wrong magnetic order, or give one to a crystal that really has none."], "caution": "The crystal's structure or ground state is in some doubt; see the notes after the results.", "structure": {"cell": {"a": 6.526, "b": 5.502, "c": 8.596, "beta": 100.7}, "sites": [["Ac", "2a", 0.1704, 0, 0.1872], ["Ir", "2a", 0.3009, 0.0092, 0.7188], ["F", "2a", 0.0428, 0.8188, 0.715], ["F", "2a", 0.0809, 0.6266, 0.0405], ["F", "2a", 0.1319, 0.2972, 0.7082], ["F", "2a", 0.2515, 0.9917, 0.4925], ["F", "2a", 0.3546, 0.0338, 0.9469], ["F", "2a", 0.4444, 0.6992, 0.2841], ["F", "2a", 0.5242, 0.225, 0.2649]], "relaxed_in": "r²SCAN", "starting_structure": "a guess, made by putting other elements into another crystal's structure, and relaxing or resizing it with learned potentials"}, "values": {"curie_temperature_K": 4.5, "mean_field_temperature_K": 6.4, "curie_weiss_temperature_K": 6.4, "model_keeps_the_order": true, "magnon_bandwidth_meV": 6.5, "spin_wave_stiffness_meV_Å2": 15, "exchange_stiffness_pJ_per_m": 0.04, "mean_spins_with_what_they_induce_μB": {"Ir": 1.0}, "chief_couplings": [{"pair": "Ir–Ir", "distance_Å": 5.5, "neighbours": 2, "J_meV": 0.02}, {"pair": "Ir–Ir", "distance_Å": 5.63, "neighbours": 2, "J_meV": 0.34}, {"pair": "Ir–Ir", "distance_Å": 5.67, "neighbours": 2, "J_meV": 0.32}, {"pair": "Ir–Ir", "distance_Å": 5.75, "neighbours": 2, "J_meV": 0.15}, {"pair": "Ir–Ir", "distance_Å": 6.53, "neighbours": 2, "J_meV": 0.01}, {"pair": "Ir–Ir", "distance_Å": 7.31, "neighbours": 2, "J_meV": 0.0}, {"pair": "Ir–Ir", "distance_Å": 8.54, "neighbours": 2, "J_meV": -0.01}]}, "ground_state": {"method": "r²SCAN", "program": "dft", "energy_above_hull_meV_per_atom": 0, "magnetic_order": "ferromagnetic", "kind_of_order_is_decided_in_this_method": false}, "notes_on_the_results": {"notes": ["They are fitted to E = −Σ J e·e over pairs of unit vectors, so a positive J favours parallel spins. There are 7 couplings, out to 8.5 Å, which take in those of longer bonds. The fit has no separate term for one bond within that reach, at 8.54 Å, so its coupling is either missing or taken in by others. The fit misses the energies by 0.00 meV per spin, where those energies span 1.6 meV per spin.", "All of one atom's couplings add up to: Ir +1.65 meV.", "In the model this order is stable against every small turn, so no spiral, canting or other order lies lower.", "The magnons are from linear spin-wave theory without anisotropy. Their stiffness is the geometric mean of three principal values that run from 12 to 20 meV Å².", "The remaining notes are on the crystal's structure and ground state.", "The magnetic order is undecided, since the lowest states are too close to rank with confidence.", "Without a U, the gap in r²SCAN of a compound with moments on an open d shell can be several times too narrow."]}, "run_times": {"this_property": ["r²SCAN single point, 16 runs (spin-polarised): from 36 s (18 atoms, 60 k-points) to 2.0 min (36 atoms, 36 k-points) on 16 vCPUs, summing to 22 min.", "UppASD, classical Heisenberg Monte Carlo temperature scan with the model's ground state and spin waves (2 spins and 14 couplings per cell, supercells of some thousands of spins): 20 s on 16 vCPUs (AMD EPYC).", "Together these used 6.0 vCPU-hours."]}}